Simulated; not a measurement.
{"material": "I-4 ZnIn₂Te₄(100) on I-42d MgSiAs₂(101)", "family": "junctions of semiconductors and insulators", "design": {"substrate": "MgSiAs2", "film": "ZnIn2Te4", "fit": 1}, "method": "One abrupt interface between two stoichiometric slabs in vacuum, at 0 K, with the film strained to the substrate. Indices are on the axes of each space group's standard setting. Each crystal was relaxed beforehand in r²SCAN+rVV10 in VASP. The learned potential PET-MAD ranked its faces and endings, and with D3 chose the arrangement, and but for magnetic metals and some other magnets set the film's thinning and inner displacements and each slab's far face, which DFT holds as they are. r²SCAN+rVV10 in our DFT code (PAW, 480 eV, dipole correction) relaxed up to 6 Å on each side of the interface, and the same atoms of each slab alone, for up to three pairs of endings. The values are those of the pair with the highest work of separation less the cost of its two cuts, which is the potential's less what the bare slabs gain in DFT. Band edges are those of the unstrained bulk crystals in HSE06, plus any spin–orbit shift from r²SCAN in VASP, lined up by the atoms' potentials in each slab's middle, and followed to the interface along any field there.", "check_against_measurements": {"summary": "The valence offsets were compared with published measurements on 103 pairs, whatever face was measured, and the conduction offsets on 40, many of them derived from measured gaps. They were 0.91 and 0.93 eV off (root mean square). Half of the valence offsets were within 0.38 eV, but 19 missed by over 1 eV, and the worst by 3.9 eV. Sorted afterwards, those with a face that is said to be made neutral by a partly filled plane, or with a warning of a field, did no better than predicting no change, and those with a gap of over 6 eV were about 1.2 eV off. The work and the dipole are unchecked. About a fifth of the library was added after this comparison: most of its magnets, ordered alloys and semimetals, every crystal of over 24 atoms, and those with Pr, Nd or a noble gas.", "properties": {"valence offset": {"bar": "missed, with a mean error in a change of 0.92 eV, against a bar of 0.35 and 1.76 for predicting no change", "least_change_taken_as_resolved": "0.95 eV"}, "conduction offset": {"bar": "missed, with a mean error in a change of 0.70 eV, against a bar of 0.35 and 1.42 for predicting no change", "least_change_taken_as_resolved": "0.95 eV"}}}, "known_limit": "Our DFT code often warns that a k-mesh, which is shifted off Γ, lacks the crystal's symmetry. For 107 bulk crystals with that warning, the HSE06 gaps were within 0.1 eV of VASP's. Its effect on the slabs is untested.", "warnings": ["Nothing tests how far the two crystals would react in time, or whether this interface could be grown. Other faces, endings or oxygen contents can give very different values."], "caution": "Some of these results are doubtful; see the notes after them.", "substrate": {"formula": "MgSiAs2", "space_group": "I-42d", "lattice_lengths_A": [5.901, 5.901, 10.67], "face": "(101)", "cells_in_the_ending": 2, "outer_planes_before_relaxing": "Mg, As at 0.6 Å, Mg at 1.3 Å, As₂ at 2.1 Å", "on_the_relaxed_bare_face": "each element's outermost atom lies at a depth of 0.0 Å for As, 0.6 Å for Mg and 2.1 Å for Si", "hse06_gap_eV": 1.76, "r2scan_rvv10_gap_without_spin_orbit_coupling_eV": 1.47, "spin_orbit_coupling_included": true, "bare_ionisation_energy_eV": 5.25, "bare_electron_affinity_eV": 3.5}, "film": {"formula": "ZnIn2Te4", "space_group": "I-4", "lattice_lengths_A": [6.153, 6.153, 12.383], "face": "(100)", "cells_in_the_ending": 1, "outer_planes_before_relaxing": "Te₂, ZnIn₂ at 1.8 Å (the cut goes through a plane of Te₃, and leaves it partly filled, with Te₂)", "on_the_relaxed_bare_face": "each element's outermost atom lies at a depth of 0.0 Å for Te, 1.6 Å for In and 2.2 Å for Zn", "note": "The lattice lengths are the unstrained crystal's, and the bare levels the strained film's.", "hse06_gap_eV": 1.45, "r2scan_rvv10_gap_without_spin_orbit_coupling_eV": 1.36, "spin_orbit_coupling_included": true, "bare_ionisation_energy_eV": 5.74, "bare_electron_affinity_eV": 4.29}, "fit": "1 cell of ZnIn₂Te₄(100) on 2 of MgSiAs₂(101), with [010] along [010], in 71.9 Å² and 136 atoms; the film is strained by −1.5% and −4.1% in the plane and +3.1% along its normal", "values": {"valence_offset_eV": 0.02, "conduction_offset_eV": -0.29, "work_of_separation_J_per_m2": 0.73, "shortest_distance_across_A": 2.38, "interface_dipole_eV": 0.51, "alignment": "between types I and II, as the two valence edges are nearly level"}, "standard_errors": {}, "definitions": {"valence_offset_eV": "The film's valence edge less the substrate's.", "conduction_offset_eV": "The film's conduction edge less the substrate's.", "work_of_separation_J_per_m2": "The energy to part the interface into two relaxed slabs, with the film still strained.", "shortest_distance_across_A": "The shortest distance between an atom of the substrate and one of the film.", "interface_dipole_eV": "How far joining raises the film's levels against the substrate's, from where a common vacuum level puts them."}, "search": ["the learned potential PET-MAD, with D3's dispersion, relaxed 64 placings of 2 pairs of endings, and has a work of separation of 0.74 J/m² for this one", "MgSiAs₂(101) is made neutral by a partly filled outer plane, and ends, before relaxing and in 2 cells of its face, in Mg, As at 0.6 Å, Mg at 1.3 Å, As₂ at 2.1 Å", "ZnIn₂Te₄ ends, before relaxing and in one cell of its face, in Te₂, ZnIn₂ at 1.8 Å (the cut goes through a plane of Te₃, and leaves it partly filled, with Te₂)"], "other_endings": ["in the same DFT with MgSiAs₂ ending in As, Mg₂ at 0.6 Å, As₂ at 1.5 Å, Si₂ at 1.9 Å, which ranks 0.19 J/m² behind: valence offset +0.23 eV, conduction offset −0.08 eV, dipole +0.69 eV and work of separation 0.63 J/m², with a bare ionisation energy of 5.28 eV for MgSiAs₂ and Te–Si nearest across (its joined cell's furthest atom, of In, moved 1.26 Å; less sure, for a rearranged joined cell and a rearranged bare slab)"], "bonding": "shortest distance across 2.38 Å (Zn–As, the film's atom first); contacts within 1.17 times their covalent radii and 0.7 Å of both atoms' shortest: Zn–As 1.4 per nm² at 2.38 Å, Te–Si 1.4 per nm² at 2.58 Å, Te–As 1.4 per nm² at 2.65 Å, In–Mg 1.4 per nm² at 2.84 Å, Te–Mg 4.2 per nm² at 2.95–3.12 Å", "structure": {"cell_A": [[5.901, 0.0, 0.0], [0.0, 12.193, 0.0], [0.0, 0.0, 64.8]], "symbols": "Mg As Mg As As Si Si As As Si Si As As Mg Mg As As Mg Mg As As Si Si As As Si Si As As Mg Mg As As Mg Mg As As Si Si As As Si Si As As Mg Mg As As Mg Mg As As Si Si As As Si Si As As Mg Mg As As Mg Mg As As Si Si As As Si Si As As Mg As Mg Te Te Zn In In Te Te Te Te Zn In In Te Te Te Te Zn In In Te Te Te Te Zn In In Te Te Te Te Zn In In Te Te Te Te Zn In In Te Te Te Te Zn In In Te Te Te Te Zn In In Te Te", "substrate_atoms": 80, "positions_from_the_learned_potential_A": [[0.7, 9.88, 7.37], [1.97, 11.89, 6.53], [0.47, 1.37, 7.8], [4.25, 9.48, 8.3], [1.63, 3.75, 8.11], [2.98, 11.47, 8.57], [0.31, 5.35, 9.14], [1.26, 7.45, 9.06], [4.25, 1.16, 9.33], [5.79, 9.17, 10.05], [3.0, 3.05, 9.92], [1.5, 10.92, 10.4], [4.38, 4.93, 10.44], [0.04, 0.71, 11.29], [2.86, 6.97, 11.14], [4.6, 8.71, 11.98], [1.71, 2.65, 11.88], [2.95, 10.63, 12.55], [0.0, 4.53, 12.55], [4.43, 0.42, 13.38], [1.48, 6.52, 13.38], [2.95, 2.2, 13.84], [0.0, 8.29, 13.84], [1.26, 10.17, 14.49], [4.21, 4.08, 14.49], [0.0, 12.06, 15.13], [2.95, 5.96, 15.13], [1.48, 1.64, 15.59], [4.43, 7.74, 15.59], [0.0, 3.63, 16.42], [2.95, 9.72, 16.42], [4.64, 11.6, 17.07], [1.69, 5.51, 17.07], [2.95, 1.29, 17.71], [0.0, 7.39, 17.71], [4.43, 3.28, 18.55], [1.48, 9.37, 18.55], [2.95, 5.05, 19.01], [0.0, 11.15, 19.01], [1.26, 0.84, 19.65], [4.21, 6.93, 19.65], [0.0, 2.72, 20.3], [2.95, 8.82, 20.3], [1.48, 4.5, 20.76], [4.43, 10.59, 20.76], [0.0, 6.48, 21.59], [2.95, 0.38, 21.59], [4.64, 2.27, 22.23], [1.69, 8.36, 22.23], [2.95, 4.15, 22.88], [0.0, 10.24, 22.88], [4.43, 6.13, 23.71], [1.48, 0.03, 23.71], [2.95, 7.91, 24.17], [0.0, 1.81, 24.17], [1.26, 3.69, 24.81], [4.21, 9.79, 24.81], [0.0, 5.57, 25.46], [2.95, 11.67, 25.46], [1.48, 7.35, 25.92], [4.43, 1.26, 25.92], [0.0, 9.34, 26.75], [2.95, 3.24, 26.75], [4.58, 5.17, 27.34], [1.72, 11.2, 27.45], [2.95, 7.07, 28.05], [5.81, 0.75, 28.16], [4.44, 9.02, 28.9], [1.34, 2.84, 28.68], [2.81, 10.61, 29.48], [5.87, 4.67, 29.2], [1.24, 6.51, 29.91], [3.94, 0.48, 30.17], [5.83, 8.3, 30.68], [2.78, 2.6, 30.47], [1.28, 10.19, 31.17], [4.53, 4.01, 30.97], [2.87, 5.77, 31.77], [4.5, 7.68, 32.55], [3.08, 9.74, 33.16], [4.79, 7.04, 58.27], [1.82, 10.48, 58.21], [2.84, 11.34, 56.09], [3.61, 6.13, 56.04], [0.3, 8.83, 56.69], [1.63, 1.2, 55.03], [4.96, 4.0, 54.92], [4.53, 10.02, 54.68], [1.71, 7.41, 54.58], [0.27, 5.66, 53.22], [0.25, 11.74, 53.22], [3.21, 2.6, 53.2], [4.58, 7.28, 51.85], [2.0, 10.14, 51.72], [1.49, 4.05, 51.55], [4.82, 1.19, 51.4], [3.22, 11.77, 50.05], [3.22, 5.64, 50.05], [0.27, 8.71, 50.05], [1.63, 1.18, 48.68], [4.95, 4.05, 48.55], [4.44, 10.14, 48.38], [1.86, 7.28, 48.23], [0.27, 5.68, 46.88], [0.27, 11.74, 46.88], [3.22, 2.61, 46.87], [4.58, 7.28, 45.51], [2.0, 10.14, 45.38], [1.49, 4.05, 45.21], [4.82, 1.19, 45.06], [3.22, 11.77, 43.71], [3.22, 5.64, 43.71], [0.27, 8.71, 43.7], [1.63, 1.18, 42.34], [4.95, 4.05, 42.21], [4.44, 10.14, 42.04], [1.86, 7.28, 41.89], [0.27, 5.68, 40.54], [0.27, 11.74, 40.54], [3.22, 2.61, 40.53], [4.58, 7.28, 39.17], [2.0, 10.14, 39.04], [1.49, 4.05, 38.87], [4.82, 1.19, 38.72], [3.11, 11.88, 37.47], [3.24, 5.59, 37.32], [0.25, 8.73, 37.38], [1.61, 1.35, 36.18], [5.02, 4.23, 35.57], [4.46, 10.33, 35.81], [1.84, 7.33, 35.5], [5.62, 6.4, 34.2], [1.07, 11.21, 34.53], [3.44, 2.24, 34.26], [1.47, 3.23, 32.57], [4.58, 0.05, 32.71]], "relaxed_positions_A": [[0.7, 9.88, 7.37], [1.97, 11.89, 6.53], [0.47, 1.37, 7.8], [4.25, 9.48, 8.3], [1.63, 3.75, 8.11], [2.98, 11.47, 8.57], [0.31, 5.35, 9.14], [1.26, 7.45, 9.06], [4.25, 1.16, 9.33], [5.79, 9.17, 10.05], [3.0, 3.05, 9.92], [1.5, 10.92, 10.4], [4.38, 4.93, 10.44], [0.04, 0.71, 11.29], [2.86, 6.97, 11.14], [4.6, 8.71, 11.98], [1.71, 2.65, 11.88], [2.95, 10.63, 12.55], [0.0, 4.53, 12.55], [4.43, 0.42, 13.38], [1.48, 6.52, 13.38], [2.95, 2.2, 13.84], [0.0, 8.29, 13.84], [1.26, 10.17, 14.49], [4.21, 4.08, 14.49], [0.0, 12.06, 15.13], [2.95, 5.96, 15.13], [1.48, 1.64, 15.59], [4.43, 7.74, 15.59], [0.0, 3.63, 16.42], [2.95, 9.72, 16.42], [4.64, 11.6, 17.07], [1.69, 5.51, 17.07], [2.95, 1.29, 17.71], [0.0, 7.39, 17.71], [4.43, 3.28, 18.55], [1.48, 9.37, 18.55], [2.95, 5.05, 19.01], [0.0, 11.15, 19.01], [1.26, 0.84, 19.65], [4.21, 6.93, 19.65], [0.0, 2.72, 20.3], [2.95, 8.82, 20.3], [1.48, 4.5, 20.76], [4.43, 10.59, 20.76], [0.0, 6.48, 21.59], [2.95, 0.38, 21.59], [4.64, 2.27, 22.23], [1.69, 8.36, 22.23], [2.95, 4.15, 22.88], [0.0, 10.24, 22.88], [4.43, 6.13, 23.71], [1.48, 0.03, 23.71], [2.95, 7.91, 24.17], [0.0, 1.81, 24.17], [1.26, 3.69, 24.81], [4.21, 9.79, 24.81], [0.0, 5.57, 25.46], [2.95, 11.67, 25.46], [1.48, 7.35, 25.92], [4.43, 1.26, 25.92], [0.0, 9.34, 26.75], [2.95, 3.24, 26.75], [4.58, 5.17, 27.34], [1.71, 11.22, 27.44], [2.95, 7.07, 28.04], [5.79, 0.75, 28.18], [4.44, 9.02, 28.9], [1.34, 2.84, 28.68], [2.79, 10.6, 29.46], [5.86, 4.67, 29.21], [1.23, 6.51, 29.91], [3.89, 0.48, 30.18], [5.83, 8.3, 30.68], [2.78, 2.62, 30.48], [1.28, 10.18, 31.17], [4.54, 4.01, 31.0], [2.88, 5.8, 31.77], [4.52, 7.69, 32.56], [3.09, 9.77, 33.1], [4.8, 7.03, 58.3], [1.83, 10.47, 58.25], [2.85, 11.33, 56.13], [3.63, 6.12, 56.08], [0.31, 8.82, 56.72], [1.64, 1.18, 55.06], [4.97, 3.98, 54.95], [4.54, 10.01, 54.71], [1.73, 7.4, 54.61], [0.29, 5.64, 53.26], [0.27, 11.73, 53.25], [3.23, 2.59, 53.23], [4.6, 7.27, 51.89], [2.01, 10.13, 51.75], [1.5, 4.03, 51.58], [4.83, 1.17, 51.44], [3.23, 11.76, 50.08], [3.23, 5.63, 50.08], [0.29, 8.7, 50.08], [1.65, 1.17, 48.71], [4.96, 4.03, 48.58], [4.45, 10.13, 48.41], [1.88, 7.27, 48.26], [0.28, 5.66, 46.91], [0.28, 11.73, 46.91], [3.24, 2.6, 46.91], [4.6, 7.27, 45.54], [2.01, 10.13, 45.41], [1.5, 4.03, 45.24], [4.83, 1.17, 45.09], [3.23, 11.76, 43.74], [3.23, 5.63, 43.74], [0.29, 8.7, 43.74], [1.65, 1.17, 42.37], [4.96, 4.03, 42.24], [4.45, 10.13, 42.07], [1.88, 7.27, 41.92], [0.28, 5.66, 40.57], [0.28, 11.73, 40.57], [3.24, 2.6, 40.56], [4.6, 7.27, 39.2], [2.01, 10.13, 39.07], [1.5, 4.03, 38.9], [4.83, 1.17, 38.75], [3.13, 11.86, 37.47], [3.25, 5.59, 37.34], [0.26, 8.72, 37.41], [1.63, 1.33, 36.17], [5.04, 4.22, 35.6], [4.49, 10.31, 35.83], [1.85, 7.33, 35.52], [5.63, 6.39, 34.21], [1.1, 11.18, 34.54], [3.45, 2.25, 34.24], [1.45, 3.25, 32.6], [4.6, 0.07, 32.69]], "largest_force_eV_per_A": 0.026}, "notes_on_the_results": {"warnings": ["MgSiAs₂'s bare levels, and so the dipole, are those of its partly filled plane, and may be far from a real surface's. So may the line-up, where the crystals hardly bond.", "ZnIn₂Te₄'s bare levels, and so the dipole, are those of its partly filled plane, and may be far from a real surface's. So may the line-up, where the crystals hardly bond.", "The crystals have begun to react or mix, and the values include that. These atoms have lost at least half of their shortest bonds to their own crystal, and are bonded to the other: 1 Te of ZnIn₂Te₄ (from Zn to Si)."]}, "run_times": ["structure search with the learned potential PET-MAD and D3 (136 atoms): 404 s on 16 vCPUs (AMD EPYC).", "r²SCAN+rVV10 potentials and edges of a bulk crystal in our DFT code, 2 runs (7 to 8 atoms): 10 to 14 s each on 16 vCPUs (AMD EPYC, Intel Xeon).", "HSE06 band edges of a bulk crystal in our DFT code, 2 runs (7 to 8 atoms): 14 to 16 s each on 16 vCPUs (AMD EPYC).", "r²SCAN+rVV10 relaxation of a slab in our DFT code, 5 runs (56 to 136 atoms): 112 to 1,152 s each on 16 vCPUs (AMD EPYC, Intel Xeon).", "r²SCAN+rVV10 single point of a slab in our DFT code, 5 runs (56 to 136 atoms): 45 to 299 s each on 16 vCPUs (AMD EPYC)."]}